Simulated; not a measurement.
{"series": "Adsorption of O2 on anatase TiO₂(001)", "what_changes": "how the surface is ended", "about": "These values are gathered from the members' own records, and the series may have further members that aren't given here. A pair of members is compared in the methods that have both. The methods disagree on it if two put it in opposite orders, each by more than any stated margin, and it's otherwise too close to tell if one is within that margin. Signs are counted likewise. A percentage is null where the mean size is within the margin. Agreement between methods doesn't show that they're right.", "quantities": [{"quantity": "adsorption energy, in eV", "methods_and_checks": ["Plane-wave PAW DFT, with one adsorbate in a periodic slab's cell. A learned potential proposed the poses, r²SCAN+rVV10 relaxed the best, and the other functionals took its lowest structure, which they relaxed again on metals and left as it was elsewhere, so another form may be lower in them. Each value is for the lowest structure found in which the adsorbate stays whole, counted from the clean slab and the free adsorbate, and is negative for binding. A member that reacted in every start, or in effect in its lowest structure, is missing. Reactions weren't searched for and no barrier was calculated, so a member with no remark on a lower product may be only metastable too. Members can also differ in their cell, as each one's coverage shows, and unlike surfaces in their slab's thickness and in how fully they're ended."], "members": [{"member": "bare anatase TiO₂(001)", "note": "0.8 per nm²; O partly bonded to the surface's Ti at 2.88 Å; counted from a metastable form of the clean slab; its class is unchecked against measurements", "r²SCAN+rVV10": -0.2, "rev-vdW-DF2": -0.13, "RPBE-D3": -0.06, "HSE06-D3": -0.12, "ωB97M-V": -0.15}, {"member": "fluorinated anatase TiO₂(001), with 4.7 terminal F per nm²", "note": "0.8 per nm²; no bond to the surface; its class is unchecked against measurements", "r²SCAN+rVV10": -0.17, "rev-vdW-DF2": -0.11, "RPBE-D3": -0.11, "HSE06-D3": -0.13, "ωB97M-V": -0.16}, {"member": "hydroxylated anatase TiO₂(001), with 4.7 terminal OH per nm²", "note": "0.8 per nm²; no bond to the surface; its class is unchecked against measurements", "r²SCAN+rVV10": -0.17, "rev-vdW-DF2": -0.11, "RPBE-D3": -0.11, "HSE06-D3": -0.13, "ωB97M-V": -0.16}], "agreement": {"margin": 0.05, "all methods": {"on_each_member's_sign": {"agree": 3, "disagree": 0}, "on_each_pair's_order": {"agree": 0, "disagree": 0, "too_close_to_tell": 3}}, "rev-vdW-DF2 against r²SCAN+rVV10": {"on_each_member's_sign": {"agree": 3, "disagree": 0}, "on_each_pair's_order": {"agree": 0, "disagree": 0, "too_close_to_tell": 3}, "mean_difference": 0.0633, "mean_absolute_difference_as_percent_of_the_mean_size": 35.2, "mean_absolute_difference_in_changes_between_members_as_percent_of_their_mean_size": null}, "RPBE-D3 against r²SCAN+rVV10": {"on_each_member's_sign": {"agree": 3, "disagree": 0}, "on_each_pair's_order": {"agree": 0, "disagree": 0, "too_close_to_tell": 3}, "mean_difference": 0.0867, "mean_absolute_difference_as_percent_of_the_mean_size": 48.1, "mean_absolute_difference_in_changes_between_members_as_percent_of_their_mean_size": null}, "HSE06-D3 against r²SCAN+rVV10": {"on_each_member's_sign": {"agree": 3, "disagree": 0}, "on_each_pair's_order": {"agree": 0, "disagree": 0, "too_close_to_tell": 3}, "mean_difference": 0.0533, "mean_absolute_difference_as_percent_of_the_mean_size": 29.6, "mean_absolute_difference_in_changes_between_members_as_percent_of_their_mean_size": null}, "ωB97M-V against r²SCAN+rVV10": {"on_each_member's_sign": {"agree": 3, "disagree": 0}, "on_each_pair's_order": {"agree": 0, "disagree": 0, "too_close_to_tell": 3}, "mean_difference": 0.0233, "mean_absolute_difference_as_percent_of_the_mean_size": 13.0, "mean_absolute_difference_in_changes_between_members_as_percent_of_their_mean_size": null}}}]}